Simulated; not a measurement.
{"material": "Fm-3m Pd(110) on F-43m AlAs(110)", "family": "metals on semiconductors and insulators", "design": {"substrate": "AlAs", "film": "Pd", "fit": 1}, "method": "One abrupt interface between two stoichiometric slabs in vacuum, at 0 K, with the film strained to the substrate. Indices are on the axes of each space group's standard setting. Each crystal was relaxed beforehand in r²SCAN+rVV10 in VASP. The learned potential PET-MAD ranked its faces and endings, and with D3 chose the arrangement, and but for magnetic metals and some other magnets set the film's thinning and inner displacements and each slab's far face, which DFT holds as they are. r²SCAN+rVV10 in our DFT code (PAW, 480 eV, dipole correction) relaxed up to 6 Å on each side of the interface, and the same atoms of each slab alone, for up to three pairs of endings. The values are those of the pair with the highest work of separation less the cost of its two cuts, which is the potential's less what the bare slabs gain in DFT. Band edges are those of the unstrained bulk crystals in HSE06, plus any spin–orbit shift from r²SCAN in VASP, lined up by the atoms' potentials in each slab's middle, and followed to the interface along any field there.", "check_against_measurements": {"summary": "The barriers were compared with published measurements on 249 pairs, whatever face was measured and with a pair's two barriers related by its measured gap, and were 0.45 eV off for electrons and 0.53 for holes (root mean square), with the largest misses on wide gaps. Their differences between two substrates under one metal beat predicting none, though for electrons only narrowly without the gaps of over 5 eV, but those between two metals on one substrate didn't: they were 0.44 eV off against 0.38, though 70% of those measured at 0.2 eV or more had the right sign. The works were compared with those of 62 pairs, mostly from liquid drops on ceramics or glass and then raised by 28% (the median by which the solid metals' calculated surface energies exceed their liquids' measured surface tensions), and were 0.76 J/m² too high on average, most of all on nitrides, SiC and diamond, and their differences were worse than predicting none (1.04 against 0.54 J/m²). The dipole is unchecked. Where two metals' barriers were calculated to differ by 0.65 eV or more, the measured difference was typically a third of that, so a ranking of metals is the calculation's, and may not hold in real contacts. The 25 electron barriers that were calculated at 0.6 eV or less, with 1.5 eV or more for holes, were 0.5 eV too low on average. About a fifth of the library was added after this comparison: most of its magnets, ordered alloys and semimetals, every crystal of over 24 atoms, and those with Pr, Nd or a noble gas. Eleven electron barriers with those metals, seven of them Cr's, were then 0.77 eV off, or 0.43 without Cr on BN, which was 2.2 eV too low. Three more were stopped unfinished.", "properties": {"electron barrier": {"bar": "missed, with an error in a change of substrate of 0.63 eV, against a bar of 0.40 and 1.31 for predicting no change", "least_change_taken_as_resolved": "0.65 eV"}, "hole barrier": {"bar": "missed, with an error in a change of substrate of 0.80 eV, against a bar of 0.40 and 1.71 for predicting no change", "least_change_taken_as_resolved": "0.8 eV"}}, "failed": {"a barrier's change between two metals on one substrate": "an error of 0.44 eV, against a bar of 0.40 and 0.38 for predicting no change", "work of separation": "an error in a change of 1.04 J/m², against a bar of 0.45 and 0.54 for predicting no change"}}, "known_limit": "Against measurements of liquid metals on crystals with a gap, this method's works of separation did worse than predicting no change. They are those of ideal, clean faces, and can be many times the measured ones, above all on diamond, SiC and nitrides. Our DFT code often warns that a k-mesh, which is shifted off Γ, lacks the crystal's symmetry. For 107 bulk crystals with that warning, the HSE06 gaps were within 0.1 eV of VASP's. Its effect on the slabs is untested.", "warnings": ["Nothing tests how far the two crystals would react in time, or whether this interface could be grown. Other faces, endings or oxygen contents can give very different values."], "caution": "Some of these results are doubtful; see the notes after them.", "substrate": {"formula": "AlAs", "space_group": "F-43m", "lattice_lengths_A": [5.667, 5.667, 5.667], "face": "(110)", "cells_in_the_ending": 1, "outer_planes_before_relaxing": "AlAs, AlAs at 2.0 Å", "on_the_relaxed_bare_face": "each element's outermost atom lies at a depth of 0.0 Å for As and 0.7 Å for Al", "hse06_gap_eV": 1.98, "r2scan_rvv10_gap_without_spin_orbit_coupling_eV": 1.76, "spin_orbit_coupling_included": true, "bare_ionisation_energy_eV": 5.74, "bare_electron_affinity_eV": 3.76}, "film": {"formula": "Pd", "space_group": "Fm-3m", "lattice_lengths_A": [3.897, 3.897, 3.897], "face": "(110)", "cells_in_the_ending": 1, "outer_planes_before_relaxing": "Pd, Pd at 1.4 Å, Pd at 2.8 Å", "note": "The lattice lengths are the unstrained crystal's, and the bare levels the strained film's.", "bare_work_function_eV": 4.74}, "fit": "2 cells of Pd(110) on 1 of AlAs(110), with [001] along [1-10], in 22.7 Å² and 36 atoms; the film is strained by +2.8% and +2.8% in the plane and −2.1% along its normal", "values": {"electron_barrier_eV": 1.23, "hole_barrier_eV": 0.75, "work_of_separation_J_per_m2": 3.21, "shortest_distance_across_A": 2.39, "interface_dipole_eV": -0.25}, "standard_errors": {}, "definitions": {"electron_barrier_eV": "The substrate's conduction edge less the Fermi level.", "hole_barrier_eV": "The Fermi level less the substrate's valence edge.", "work_of_separation_J_per_m2": "The energy to part the interface into two relaxed slabs, with the film still strained.", "shortest_distance_across_A": "The shortest distance between an atom of the substrate and one of the film.", "interface_dipole_eV": "How far joining raises the film's levels against the substrate's, from where a common vacuum level puts them."}, "search": ["the learned potential PET-MAD, with D3's dispersion, relaxed 32 placings, and has a work of separation of 3.40 J/m² for this one", "AlAs ends, before relaxing and in one cell of its face, in AlAs, AlAs at 2.0 Å"], "other_endings": [], "bonding": "shortest distance across 2.39 Å (Pd–Al, the film's atom first); contacts within 1.17 times their covalent radii and 0.7 Å of both atoms' shortest: Pd–Al 26.4 per nm² at 2.39–2.67 Å, Pd–As 22.0 per nm² at 2.43–2.68 Å", "structure": {"cell_A": [[4.007, 0.0, 0.0], [0.0, 5.667, 0.0], [0.0, 0.0, 40.96]], "symbols": "Al As Al As Al As Al As Al As Al As Al As Al As Al As Pd Pd Pd Pd Pd Pd Pd Pd Pd Pd Pd Pd Pd Pd Pd Pd Pd Pd", "substrate_atoms": 18, "positions_from_the_learned_potential_A": [[4.0, 5.24, 7.21], [2.0, 4.08, 6.53], [2.0, 2.85, 8.65], [4.01, 1.43, 8.76], [0.0, 5.65, 10.77], [2.0, 4.22, 10.73], [2.0, 2.83, 12.75], [0.0, 1.42, 12.75], [0.0, 0.0, 14.75], [2.0, 4.25, 14.75], [2.0, 2.83, 16.76], [0.0, 1.42, 16.76], [0.0, 5.59, 18.66], [2.01, 4.24, 18.82], [2.0, 2.84, 20.9], [4.01, 1.52, 20.42], [0.01, 1.17, 22.76], [0.01, 4.17, 22.73], [2.01, 2.78, 34.43], [0.01, 4.2, 33.23], [2.01, 2.78, 31.83], [0.01, 4.2, 30.5], [2.01, 2.78, 29.19], [0.01, 4.2, 27.83], [2.01, 2.79, 26.47], [0.01, 4.19, 25.15], [2.01, 2.75, 23.52], [2.01, 5.61, 34.43], [0.01, 1.36, 33.23], [2.01, 5.62, 31.83], [0.01, 1.36, 30.5], [2.01, 5.61, 29.19], [0.01, 1.37, 27.84], [2.01, 5.63, 26.52], [0.01, 1.39, 25.14], [2.01, 5.59, 23.75]], "relaxed_positions_A": [[4.0, 5.24, 7.21], [2.0, 4.08, 6.53], [2.0, 2.85, 8.65], [4.01, 1.43, 8.76], [0.0, 5.65, 10.77], [2.0, 4.22, 10.73], [2.0, 2.83, 12.75], [0.0, 1.42, 12.75], [0.0, 0.0, 14.75], [2.0, 4.25, 14.75], [2.0, 2.83, 16.76], [0.0, 1.42, 16.76], [0.0, 5.59, 18.67], [2.0, 4.23, 18.82], [2.0, 2.84, 20.89], [4.0, 1.51, 20.45], [0.01, 1.16, 22.8], [0.01, 4.21, 22.77], [2.02, 2.79, 34.49], [0.01, 4.21, 33.29], [2.02, 2.79, 31.89], [0.01, 4.21, 30.56], [2.01, 2.79, 29.25], [0.01, 4.2, 27.87], [2.01, 2.78, 26.52], [0.01, 4.18, 25.2], [2.01, 2.77, 23.54], [2.02, 5.62, 34.49], [0.01, 1.38, 33.29], [2.02, 5.63, 31.89], [0.01, 1.38, 30.56], [2.01, 5.63, 29.25], [0.01, 1.38, 27.88], [2.01, 5.62, 26.57], [0.01, 1.4, 25.18], [2.01, 5.62, 23.84]], "largest_force_eV_per_A": 0.014}, "notes_on_the_results": {"warnings": ["The joined cell has rearranged, moving an atom of As in AlAs by 2.0 Å, and another search could end elsewhere."]}, "run_times": ["structure search with the learned potential PET-MAD and D3 (36 atoms): 91 s on 16 vCPUs (AMD EPYC).", "r²SCAN+rVV10 potentials and edges of a bulk crystal in our DFT code (2 atoms): 4 s on 16 vCPUs (AMD EPYC).", "HSE06 band edges of a bulk crystal in our DFT code (2 atoms): 6 s on 16 vCPUs (AMD EPYC).", "r²SCAN+rVV10 relaxation of a slab in our DFT code, 3 runs (18 to 36 atoms): 12 to 100 s each on 16 vCPUs (AMD EPYC, Intel Xeon).", "r²SCAN+rVV10 single point of a slab in our DFT code, 3 runs (18 to 36 atoms): 11 to 81 s each on 16 vCPUs (AMD EPYC, Intel Xeon)."]}